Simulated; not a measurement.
{"property": "local vibrational modes of a defect", "host": "wurtzite GaN", "formula": "GaN", "defect": "S on a site of N paired with a vacancy of Ga", "symbol": "S_N–v_Ga", "charge": "-1", "space_group_of_the_host": "P6_3mc", "series": ["Local modes of S on a site of N paired with another defect, in wurtzite GaN", "Local modes of S_N–v_Ga in wurtzite GaN, by charge", "Local modes of S_N–v_Ga(-1) across hosts"], "method": "Every value is calculated by DFT, and not measured, in the plane-wave PAW program VASP 6.6.1, and is in the meta-GGA r²SCAN unless it's under another method's name. The cell has 72 sites, on the lattice of r²SCAN in our DFT code, with one mean-value k-point, a cutoff of 500 eV and the PAW files Ga_d_GW, N_GW_new and S_GW. Its charge has a uniform background, and its forces no correction for that. Each run began with a rough one in PBEsol, from neutral atoms, whose mismatch in charge can set off a BRMIX warning there. The form and spin that it starts from were the lowest at this charge in HSE06, in a search of many sites, shapes and spins in our DFT code, on an earlier build, in which this charge is stable for some Fermi levels. That leaves out states whose carrier spreads into the host's bands. Such a search misses a lower form in about 4% of cases. r²SCAN relaxed that start, and moved the light atom (S#1) by ±0.02 Å along three axes. The other force constants began as the perfect supercell's in r²SCAN, with guessed springs for new bonds. Those that a local mode needs were then calculated, by further moves along it, until at least 95% of it lay along calculated moves. That analysis is by our own code. To compare methods, the screened hybrid HSE06 and the GGAs PBEsol and RPBE were each set to relax the defect in that cell, and to move it there along the highest of those modes, up to three (only the highest of a degenerate set), allowing for a small change in their shape. All keep that one lattice. Each method's own would change its values. There is no dispersion term, spin–orbit coupling, temperature or zero-point expansion of the lattice.", "lab_check": "For modes of heavier atoms, r²SCAN passed a check against 45 measured lines in semiconductors, with none in an oxide. It found no mode for one. Its harmonic values of the rest were 2.0% off on average and 9% at worst, and its changes between defects in one host were 8% off, with the right sign in 269 of the 270 that were over 3%. HSE06 was about 2% off, and PBEsol and RPBE 3 to 4% too low. Over both H and heavier atoms, 45 isotope shifts were 4.6% off. Most of the measured lines were read in abstracts, reviews and tables, and no mode in a gap of the host's bands was among them.", "known_error": "In 95 defects in oxides, nitrides and other crystals with wide gaps, a cell of about twice this size changed local modes by 0.5% on average and 2.6% at most, but for one that relaxed otherwise. A 2×2×2 k-mesh changed those of about 120 defects by 0.2% on average and 3% at most. Harder PAW files at 950 eV changed 115 defects' modes by 0.5% on average and 7% at most. Moving every atom changed three defects' by at most 0.2%. A mode near a band's edge can count as local in one cell and not in another, and one can be missed if it's weakly localised, above all in a gap, or if it lies mostly on a displaced neighbour. Under 1,000 cm⁻¹ HSE06's values, which come from its forces, are now and then rough. ", "definitions": "A local mode here lies outside the perfect crystal's phonon bands (over 1% above their top, or in a gap and 2.5% clear of them), and has at least 30% of its kinetic energy on the light atoms and their neighbours. The defect's other atoms may have modes of their own, which are given apart, and only where they were calculated and lie over 2% above the bands. The point group is that of the atoms within about 3 Å of the defect, to 0.05 Å. Modes that it makes degenerate are given as one, at their mean, since the cell's shape and its k-points can split them, and can lower the point group too. Wavenumbers are harmonic unless they're called anharmonic, and are for each element's commonest isotope. Whether a mode shows in infrared absorption or Raman scattering isn't calculated. A light atom's force constants and own wavenumbers are with every other atom held, along its three principal axes, and aren't lines of a spectrum. Its quartiles are those of the wavenumbers among which its kinetic energy along that axis is shared once all atoms move. Inside the host's bands these are rough, since they rest mostly on the perfect crystal's force constants, and are no sharp lines. A small v is a vacancy.", "notes": ["PBEsol has no values, as by our test it relaxed to another structure, or put the unpaired electrons elsewhere.", "RPBE has no values, as by our test it relaxed to another structure, or put the unpaired electrons elsewhere."], "structure_in_r²SCAN": {"shape": "One S lies 0.40 Å from a 4-fold site of N, with 3 Ga at 2.24 to 2.26 Å. A 4-fold site of Ga is empty, 1.55 Å from the S.", "point_group": "C1, but within 0.15 Å of Cs", "atoms_Å": {"S#1": "0.000 0.000 0.000", "Ga#2": "0.336 -2.135 0.600", "Ga#3": "0.324 -0.150 -2.229", "Ga#4": "2.021 0.830 0.596", "N#5": "-1.250 0.741 2.680", "N#6": "-1.248 2.734 -0.169", "N#7": "-3.033 -0.281 -0.198"}, "largest_force_left_eV/Å": 0.007}, "electrons_in_r²SCAN": {"net_spin_μB": 1, "moments_in_the_atoms'_spheres_μB": {"N#7": 0.58}, "least_gap_within_one_spin_at_the_k_point_eV": 0.43, "energies_of_other_net_spins_above_it_unrelaxed_eV": {"3 μB": 2.93}}, "top_of_the_host's_phonon_bands_in_r²SCAN": "742 cm⁻¹, from the force constants of a perfect cell of 156 sites. Those lack the long-range field of the longest longitudinal optical waves, which may lie higher, or in a gap. Without that field a gap among the optical bands can also close, and a mode in it then isn't listed.", "local_modes": [{"r²SCAN_wavenumber_cm⁻¹": 403, "degeneracy": 1, "lies": "in the gap between the host's phonon bands, from 342 to 538 cm⁻¹", "shares_of_its_kinetic_energy": {"S#1": 0.42, "N#5": 0.15, "N#6": 0.11, "Ga#2": 0.05, "Ga#3": 0.05}, "moves_for_a_longest_of_1": {"S#1": "0.05 -0.55 0.84", "Ga#2": "-0.04 0.23 -0.08", "Ga#3": "0.05 0.00 -0.24", "N#5": "-0.05 0.02 -0.91", "N#6": "0.04 0.72 -0.27", "N#7": "0.17 0.10 0.07"}, "changes_of_bonds_with_those_moves": {"S#1–Ga#2": -0.99, "S#1–Ga#3": 1.02}, "direction_of_S#1's_move": "33° from the c axis", "isotopes_in_r²SCAN": [{"change": "³⁴S in place of ³²S at S#1", "wavenumber_cm⁻¹": 399, "shift_cm⁻¹": -3.8}], "by_method_cm⁻¹": {"r²SCAN": 403, "HSE06": 400}, "methods'_range_as_%_of_their_mean": 0.8}, {"r²SCAN_wavenumber_cm⁻¹": 388, "degeneracy": 1, "lies": "in the gap between the host's phonon bands, from 342 to 538 cm⁻¹", "shares_of_its_kinetic_energy": {"S#1": 0.32, "N#6": 0.13, "N#5": 0.09, "Ga#2": 0.08, "N#7": 0.04, "Ga#3": 0.02}, "moves_for_a_longest_of_1": {"S#1": "-0.09 0.67 -0.74", "Ga#2": "0.10 -0.31 0.10", "Ga#3": "-0.05 0.00 0.18", "Ga#4": "0.03 -0.02 0.04", "N#5": "0.00 -0.02 -0.78", "N#6": "0.00 0.90 -0.32", "N#7": "0.46 0.24 0.21"}, "changes_of_bonds_with_those_moves": {"S#1–Ga#2": 1.19, "S#1–Ga#3": -0.86}, "direction_of_S#1's_move": "43° from the c axis", "isotopes_in_r²SCAN": [{"change": "³⁴S in place of ³²S at S#1", "wavenumber_cm⁻¹": 383, "shift_cm⁻¹": -5.1}], "by_method_cm⁻¹": {"r²SCAN": 388, "HSE06": 389}, "methods'_range_as_%_of_their_mean": 0.1}, {"r²SCAN_wavenumber_cm⁻¹": 380, "degeneracy": 1, "lies": "in the gap between the host's phonon bands, from 342 to 538 cm⁻¹", "shares_of_its_kinetic_energy": {"S#1": 0.53, "N#7": 0.08, "Ga#3": 0.07, "Ga#4": 0.06, "Ga#2": 0.05, "N#5": 0.03}, "moves_for_a_longest_of_1": {"S#1": "-0.36 -0.71 -0.60", "Ga#2": "-0.03 0.21 0.00", "Ga#3": "-0.05 0.08 0.23", "Ga#4": "0.19 0.07 0.08", "N#5": "0.00 -0.03 -0.37", "N#6": "0.00 -0.11 0.05", "N#7": "-0.50 -0.27 -0.20"}, "changes_of_bonds_with_those_moves": {"S#1–Ga#2": -0.67, "S#1–Ga#3": -0.83, "S#1–Ga#4": 0.96}, "direction_of_S#1's_move": "53° from the c axis", "isotopes_in_r²SCAN": [{"change": "³⁴S in place of ³²S at S#1", "wavenumber_cm⁻¹": 373, "shift_cm⁻¹": -6.8}], "by_method_cm⁻¹": {"r²SCAN": 380, "HSE06": 377}, "methods'_range_as_%_of_their_mean": 0.7}, {"r²SCAN_wavenumber_cm⁻¹": 351, "degeneracy": 1, "lies": "in the gap between the host's phonon bands, from 342 to 538 cm⁻¹", "shares_of_its_kinetic_energy": {"S#1": 0.37, "Ga#4": 0.21, "Ga#3": 0.09, "Ga#2": 0.06}, "moves_for_a_longest_of_1": {"S#1": "-0.98 0.06 0.18", "Ga#2": "0.14 -0.23 0.01", "Ga#3": "0.15 -0.05 -0.30", "Ga#4": "0.50 0.11 0.04", "N#5": "0.03 0.00 0.07", "N#7": "-0.05 -0.06 -0.03"}, "changes_of_bonds_with_those_moves": {"S#1–Ga#2": 0.4, "S#1–Ga#3": 0.65, "S#1–Ga#4": 1.3}, "direction_of_S#1's_move": "79° from the c axis", "isotopes_in_r²SCAN": [{"change": "³⁴S in place of ³²S at S#1", "no_value": "It then mixes with other modes, or no longer counts as local."}]}], "light_atoms_in_r²SCAN": [{"atom": "S#1", "neighbours_Å": {"Ga#2": 2.243, "Ga#3": 2.257, "Ga#4": 2.264}, "principal_axes": [{"axis": "0.10 -0.46 0.88", "force_constant_eV/Å²": 16.0, "own_wavenumber_cm⁻¹": 369, "quartiles_cm⁻¹": [380, 390, 400]}, {"axis": "0.43 0.82 0.38", "force_constant_eV/Å²": 14.4, "own_wavenumber_cm⁻¹": 350, "quartiles_cm⁻¹": [330, 380, 380]}, {"axis": "0.89 -0.34 -0.29", "force_constant_eV/Å²": 9.26, "own_wavenumber_cm⁻¹": 281, "quartiles_cm⁻¹": [180, 310, 350]}]}], "bonds_by_method_Å": {"mean from S#1 to Ga#2, Ga#3 and Ga#4": {"r²SCAN": 2.255, "HSE06": 2.26}}, "host_crystal": {"primitive_cell_Å": ["3.1839 0.0000 0.0000", "-1.5920 2.7574 0.0000", "0.0000 0.0000 5.1846"], "supercell_matrices": {"72 sites": [[-2, 1, 1], [2, -1, 1], [3, 3, 1]]}}, "run_times": ["r²SCAN relaxation, force constants and local modes, in VASP, in the small cell (71 atoms): 4,793 s on 16 vCPUs (AMD EPYC).", "HSE06 relaxation and displacements, in VASP, in the small cell (71 atoms): 4,667 s on 32 vCPUs (Intel Xeon).", "PBEsol relaxation and displacements, in VASP, in the small cell (71 atoms): 2,063 s on 16 vCPUs (AMD EPYC).", "RPBE relaxation and displacements, in VASP, in the small cell (71 atoms): 1,850 s on 16 vCPUs (AMD EPYC).", "r²SCAN single point at another spin, in VASP, in the small cell (71 atoms): 288 s on 16 vCPUs (Intel Xeon)."]}